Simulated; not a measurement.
{"formula": "Be2V2O7", "space_group": "C2/c", "property": "band gap", "method": {"name": "HSE06, without phonons or spin–orbit coupling, but for the values that name the coupling", "program": "dft"}, "notes": ["HSE06's band edges were sought on its k-mesh, at points where the ground state's bands lie at or near their edges, and where its own levels pointed to a narrower gap. So a place that symmetry doesn't fix is usually taken from those bands, and is only rough.", "Coordinates of k are in the reciprocal axes of the conventional cell."], "caution": "The crystal's structure or ground state is in some doubt; see the notes after the results.", "values": {"band_gap_eV": 4.39, "gap_type": "indirect", "valence_top_at": "near k = (0.24, 0, −0.43)", "conduction_bottom_at": "Γ", "least_direct_gap_eV": 4.44, "least_direct_gap_at": "near k = (0.23, 0, −0.35)", "band_gap_with_spin_orbit_eV": 4.39}, "structure": {"cell": {"a": 7.275, "b": 7.766, "c": 9.525, "beta": 109.8}, "sites": [["Be", "8f", 0.143, 0.1431, 0.4413], ["V", "8f", 0.2268, 0.2101, 0.7893], ["O", "4e", 0, 0.681, 0.25], ["O", "8f", 0.0869, 0.1739, 0.1004], ["O", "8f", 0.2082, 0.0238, 0.8701], ["O", "8f", 0.2377, 0.3163, 0.3819]], "relaxed_in": "r²SCAN", "starting_structure": "a guess, made by putting other elements into another crystal's structure, and relaxing or resizing it with learned potentials"}, "ground_state": {"method": "r²SCAN", "program": "dft", "energy_above_hull_meV_per_atom": 39, "band_gap_eV": 3.21, "magnetic_order": "none"}, "notes_on_the_results": {"notes": ["Spin–orbit coupling doesn't change the gap in r²SCAN on this structure, and so is taken not to change HSE06's.", "The remaining notes are on the crystal's structure and ground state.", "Learned potentials relaxed some other structures of this formula and put them higher, and DFT didn't calculate them, so one may still be lower."], "on_the_method": {"known_error": "In our tests on 35 oxides of early transition metals to which it gave over 4 eV, HSE06's gap was always wider than the measured one, mostly an edge of absorption, by 1.0 eV on average."}}, "run_times": {"this_property": ["HSE06 single point with band energies (22 atoms, 30 k-points, bands at 7 k-points): 32 s on 16 vCPUs (Intel Xeon).", "r²SCAN+SOC single point with band energies (22 atoms, 45 k-points, with a search for the band edges over many further k-points): 9 s on 16 vCPUs (AMD EPYC).", "Together these used 11 vCPU-minutes.", "Of these, the runs added for a study of the band edges with spin–orbit coupling (methods run: r²SCAN+SOC) used 2.4 vCPU-minutes.", "A calculation may also rest on runs that weren't added for it."]}}